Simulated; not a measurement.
{"material": "P6/mmm LaGa₂(10-11) on I4/mcm SrS₂(112)", "family": "metals on semiconductors and insulators", "design": {"substrate": "SrS2", "film": "LaGa2", "fit": 1}, "method": "One abrupt interface between two stoichiometric slabs in vacuum, at 0 K, with the film strained to the substrate. Indices are on the axes of each space group's standard setting. Each crystal was relaxed beforehand in r²SCAN+rVV10 in VASP. The learned potential PET-MAD ranked its faces and endings, and with D3 chose the arrangement, and but for magnetic metals and some other magnets set the film's thinning and inner displacements and each slab's far face, which DFT holds as they are. r²SCAN+rVV10 in our DFT code (PAW, 480 eV, dipole correction) relaxed up to 6 Å on each side of the interface, and the same atoms of each slab alone, for up to three pairs of endings. The values are those of the pair with the highest work of separation less the cost of its two cuts, which is the potential's less what the bare slabs gain in DFT. Band edges are those of the unstrained bulk crystals in HSE06, plus any spin–orbit shift from r²SCAN in VASP, lined up by the atoms' potentials in each slab's middle, and followed to the interface along any field there.", "check_against_measurements": {"summary": "The barriers were compared with published measurements on 249 pairs, whatever face was measured and with a pair's two barriers related by its measured gap, and were 0.45 eV off for electrons and 0.53 for holes (root mean square), with the largest misses on wide gaps. Their differences between two substrates under one metal beat predicting none, though for electrons only narrowly without the gaps of over 5 eV, but those between two metals on one substrate didn't: they were 0.44 eV off against 0.38, though 70% of those measured at 0.2 eV or more had the right sign. The works were compared with those of 62 pairs, mostly from liquid drops on ceramics or glass and then raised by 28% (the median by which the solid metals' calculated surface energies exceed their liquids' measured surface tensions), and were 0.76 J/m² too high on average, most of all on nitrides, SiC and diamond, and their differences were worse than predicting none (1.04 against 0.54 J/m²). The dipole is unchecked. Where two metals' barriers were calculated to differ by 0.65 eV or more, the measured difference was typically a third of that, so a ranking of metals is the calculation's, and may not hold in real contacts. The 25 electron barriers that were calculated at 0.6 eV or less, with 1.5 eV or more for holes, were 0.5 eV too low on average. About a fifth of the library was added after this comparison: most of its magnets, ordered alloys and semimetals, every crystal of over 24 atoms, and those with Pr, Nd or a noble gas. Eleven electron barriers with those metals, seven of them Cr's, were then 0.77 eV off, or 0.43 without Cr on BN, which was 2.2 eV too low. Three more were stopped unfinished.", "properties": {"electron barrier": {"bar": "missed, with an error in a change of substrate of 0.63 eV, against a bar of 0.40 and 1.31 for predicting no change", "least_change_taken_as_resolved": "0.65 eV"}, "hole barrier": {"bar": "missed, with an error in a change of substrate of 0.80 eV, against a bar of 0.40 and 1.71 for predicting no change", "least_change_taken_as_resolved": "0.8 eV"}}, "failed": {"a barrier's change between two metals on one substrate": "an error of 0.44 eV, against a bar of 0.40 and 0.38 for predicting no change", "work of separation": "an error in a change of 1.04 J/m², against a bar of 0.45 and 0.54 for predicting no change"}}, "known_limit": "Against measurements of liquid metals on crystals with a gap, this method's works of separation did worse than predicting no change. They are those of ideal, clean faces, and can be many times the measured ones, above all on diamond, SiC and nitrides. Our DFT code often warns that a k-mesh, which is shifted off Γ, lacks the crystal's symmetry. For 107 bulk crystals with that warning, the HSE06 gaps were within 0.1 eV of VASP's. Its effect on the slabs is untested.", "warnings": ["Nothing tests how far the two crystals would react in time, or whether this interface could be grown. Other faces, endings or oxygen contents can give very different values."], "caution": "Some of these results are doubtful; see the notes after them.", "substrate": {"formula": "SrS2", "space_group": "I4/mcm", "lattice_lengths_A": [6.103, 6.103, 7.635], "face": "(112)", "cells_in_the_ending": 1, "outer_planes_before_relaxing": "S, Sr₂S₂ at 0.7 Å, S at 1.4 Å, S at 2.9 Å", "on_the_relaxed_bare_face": "each element's outermost atom lies at a depth of 0.0 Å for S and 0.8 Å for Sr", "hse06_gap_eV": 2.38, "r2scan_rvv10_gap_without_spin_orbit_coupling_eV": 1.68, "spin_orbit_coupling_included": true, "bare_ionisation_energy_eV": 4.36, "bare_electron_affinity_eV": 1.98}, "film": {"formula": "LaGa2", "space_group": "P6/mmm", "lattice_lengths_A": [4.283, 4.283, 4.457], "face": "(10-11)", "cells_in_the_ending": 1, "outer_planes_before_relaxing": "Ga, La at 0.5 Å, Ga at 1.0 Å, Ga at 2.9 Å", "on_the_relaxed_bare_face": "each element's outermost atom lies at a depth of 0.0 Å for Ga and 0.3 Å for La", "note": "The lattice lengths are the unstrained crystal's, and the bare levels the strained film's.", "bare_work_function_eV": 3.7}, "fit": "4 cells of LaGa₂(10-11) on 2 of SrS₂(112), with [1-210] along [1-10], in 99.5 Å² and 144 atoms; the film is strained by +0.8% and −0.6% in the plane and +0.1% along its normal", "values": {"electron_barrier_eV": 1.56, "hole_barrier_eV": 0.82, "work_of_separation_J_per_m2": 1.58, "shortest_distance_across_A": 2.35, "interface_dipole_eV": 0.16}, "standard_errors": {}, "definitions": {"electron_barrier_eV": "The substrate's conduction edge less the Fermi level.", "hole_barrier_eV": "The Fermi level less the substrate's valence edge.", "work_of_separation_J_per_m2": "The energy to part the interface into two relaxed slabs, with the film still strained.", "shortest_distance_across_A": "The shortest distance between an atom of the substrate and one of the film.", "interface_dipole_eV": "How far joining raises the film's levels against the substrate's, from where a common vacuum level puts them."}, "search": ["the learned potential PET-MAD, with D3's dispersion, relaxed 32 placings, and has a work of separation of 1.61 J/m² for this one", "SrS₂ ends, before relaxing and in one cell of its face, in S, Sr₂S₂ at 0.7 Å, S at 1.4 Å, S at 2.9 Å", "LaGa₂ ends, before relaxing and in one cell of its face, in Ga, La at 0.5 Å, Ga at 1.0 Å, Ga at 2.9 Å"], "other_endings": [], "bonding": "shortest distance across 2.35 Å (Ga–S, the film's atom first); contacts within 1.17 times their covalent radii and 0.7 Å of both atoms' shortest: Ga–S 3.0 per nm² at 2.35–2.42 Å, La–S 9.0 per nm² at 2.80–3.44 Å, Ga–Sr 3.0 per nm² at 3.32–3.48 Å", "structure": {"cell_A": [[0.0, 8.631, 0.0], [-11.523, 0.0, 0.0], [0.0, 0.0, 46.08]], "symbols": "S Sr Sr S S S S Sr Sr S S S S Sr Sr S S S S Sr Sr S S S S Sr Sr S S S S Sr Sr S S S S Sr Sr S S S S Sr Sr S S S S Sr Sr S S S S Sr Sr S S S S Sr Sr S S S S Sr Sr S S S S Sr Sr S S S S Sr Sr S S S Ga La Ga Ga La Ga Ga La Ga Ga La Ga Ga La Ga Ga La Ga Ga La Ga Ga La Ga Ga La Ga Ga La Ga Ga La Ga Ga La Ga Ga La Ga Ga La Ga Ga La Ga Ga La Ga Ga La Ga Ga La Ga Ga La Ga Ga La Ga", "substrate_atoms": 84, "positions_from_the_learned_potential_A": [[-1.12, 6.47, 6.76], [-4.98, 8.6, 7.57], [-4.98, 4.35, 7.57], [-2.06, 1.1, 7.48], [-2.06, 3.22, 7.48], [-2.72, 6.48, 8.12], [-4.5, 2.16, 9.65], [-2.38, 4.31, 10.34], [-2.38, 0.01, 10.34], [-5.25, 5.42, 10.36], [-5.24, 7.53, 10.36], [-0.31, 2.16, 11.07], [-1.95, 6.47, 12.51], [-5.62, -0.0, 13.21], [-5.62, 4.32, 13.21], [-2.74, 1.11, 13.21], [-2.74, 3.21, 13.21], [-3.53, 6.47, 13.91], [-5.19, 2.16, 15.37], [-3.09, 4.32, 16.07], [-3.09, 0.0, 16.07], [-0.21, 5.42, 16.07], [-0.21, 7.52, 16.07], [-1.0, 2.16, 16.77], [-2.66, 6.47, 18.23], [-0.56, -0.0, 18.93], [-0.56, 4.32, 18.93], [-3.44, 1.11, 18.93], [-3.44, 3.21, 18.93], [-4.23, 6.47, 19.63], [-0.12, 2.17, 21.13], [-3.77, 4.41, 21.75], [-3.81, 8.63, 21.82], [-0.95, 5.5, 21.79], [-0.92, 7.61, 21.78], [-1.72, 2.33, 22.5], [-3.44, 6.77, 24.35], [-1.35, 0.26, 24.57], [-1.26, 4.74, 24.63], [-4.29, 1.21, 24.67], [-4.16, 3.35, 24.6], [-6.2, 5.95, 26.27], [-6.88, 6.47, 6.76], [-10.74, 8.6, 7.57], [-10.74, 4.35, 7.57], [-7.82, 1.1, 7.48], [-7.82, 3.22, 7.48], [-8.48, 6.48, 8.12], [-10.26, 2.16, 9.65], [-8.14, 4.31, 10.34], [-8.14, 0.01, 10.34], [-11.01, 5.42, 10.36], [-11.01, 7.53, 10.36], [-6.07, 2.16, 11.07], [-7.71, 6.47, 12.51], [-11.38, -0.0, 13.21], [-11.38, 4.32, 13.21], [-8.5, 1.11, 13.21], [-8.5, 3.21, 13.21], [-9.29, 6.47, 13.91], [-10.95, 2.16, 15.37], [-8.85, 4.32, 16.07], [-8.85, 0.0, 16.07], [-5.97, 5.42, 16.07], [-5.97, 7.52, 16.07], [-6.76, 2.16, 16.77], [-8.42, 6.47, 18.23], [-6.32, -0.0, 18.93], [-6.32, 4.32, 18.93], [-9.2, 1.11, 18.93], [-9.2, 3.21, 18.93], [-9.99, 6.47, 19.63], [-5.88, 2.14, 21.11], [-9.58, 4.33, 21.77], [-9.59, 8.5, 21.81], [-6.63, 5.35, 21.71], [-6.68, 7.46, 21.78], [-7.53, 1.96, 22.42], [-9.15, 6.18, 24.16], [-7.09, 8.34, 24.59], [-7.08, 4.04, 24.36], [-9.97, 1.12, 24.7], [-10.0, 3.27, 24.63], [-11.41, 7.04, 26.32], [-1.86, 7.21, 39.32], [-11.2, 0.74, 39.08], [-2.94, 0.73, 38.66], [-10.49, 7.21, 36.82], [-2.24, 7.21, 36.17], [-11.28, 0.74, 35.83], [-1.35, 0.74, 33.92], [-10.39, 7.21, 33.44], [-2.14, 7.21, 32.97], [-9.58, 0.75, 31.08], [-1.23, 0.74, 30.77], [-10.34, 7.19, 30.11], [-0.84, 7.18, 28.46], [-9.87, 0.67, 27.58], [-1.87, 0.82, 27.85], [-7.62, 0.73, 39.32], [-5.44, 2.89, 39.08], [-8.7, 2.89, 38.66], [-4.73, 0.74, 36.82], [-8.0, 0.74, 36.17], [-5.52, 2.89, 35.83], [-7.12, 2.89, 33.92], [-4.63, 0.74, 33.44], [-7.9, 0.74, 32.97], [-3.91, 2.91, 31.16], [-7.01, 2.88, 30.68], [-4.31, 0.72, 29.92], [-6.36, 0.73, 28.4], [-4.08, 2.8, 27.39], [-7.52, 2.77, 27.61], [-1.86, 2.89, 39.32], [-11.2, 5.05, 39.08], [-2.94, 5.05, 38.66], [-10.49, 2.89, 36.82], [-2.24, 2.89, 36.17], [-11.28, 5.05, 35.83], [-1.35, 5.05, 33.92], [-10.39, 2.89, 33.44], [-2.14, 2.89, 32.97], [-9.61, 5.04, 31.15], [-1.2, 5.04, 30.76], [-10.15, 2.95, 29.86], [-0.68, 2.95, 28.28], [-9.52, 5.11, 27.06], [-2.09, 5.0, 27.91], [-7.62, 5.05, 39.32], [-5.44, 7.21, 39.08], [-8.7, 7.21, 38.66], [-4.73, 5.05, 36.82], [-8.0, 5.05, 36.17], [-5.52, 7.21, 35.83], [-7.12, 7.21, 33.92], [-4.63, 5.05, 33.44], [-7.9, 5.05, 32.97], [-3.9, 7.19, 31.17], [-7.0, 7.21, 30.73], [-4.3, 5.06, 29.85], [-6.5, 5.0, 28.49], [-3.91, 7.28, 27.17], [-7.54, 7.29, 27.77]], "relaxed_positions_A": [[-1.12, 6.47, 6.76], [-4.98, 8.6, 7.57], [-4.98, 4.35, 7.57], [-2.06, 1.1, 7.48], [-2.06, 3.22, 7.48], [-2.72, 6.48, 8.12], [-4.5, 2.16, 9.65], [-2.38, 4.31, 10.34], [-2.38, 0.01, 10.34], [-5.25, 5.42, 10.36], [-5.24, 7.53, 10.36], [-0.31, 2.16, 11.07], [-1.95, 6.47, 12.51], [-5.62, 0.0, 13.21], [-5.62, 4.32, 13.21], [-2.74, 1.11, 13.21], [-2.74, 3.21, 13.21], [-3.53, 6.47, 13.91], [-5.19, 2.16, 15.37], [-3.09, 4.32, 16.07], [-3.09, 0.0, 16.07], [-0.21, 5.42, 16.07], [-0.21, 7.52, 16.07], [-1.0, 2.16, 16.77], [-2.66, 6.47, 18.23], [-0.56, 0.0, 18.93], [-0.56, 4.32, 18.93], [-3.44, 1.11, 18.93], [-3.44, 3.21, 18.93], [-4.23, 6.47, 19.63], [-0.13, 2.17, 21.12], [-3.78, 4.42, 21.78], [-3.81, 8.63, 21.84], [-0.96, 5.5, 21.76], [-0.93, 7.61, 21.76], [-1.74, 2.32, 22.49], [-3.44, 6.8, 24.35], [-1.32, 0.25, 24.56], [-1.23, 4.77, 24.64], [-4.24, 1.24, 24.67], [-4.17, 3.38, 24.61], [-6.16, 5.92, 26.27], [-6.88, 6.47, 6.76], [-10.74, 8.6, 7.57], [-10.74, 4.35, 7.57], [-7.82, 1.1, 7.48], [-7.82, 3.22, 7.48], [-8.48, 6.48, 8.12], [-10.26, 2.16, 9.65], [-8.14, 4.31, 10.34], [-8.14, 0.01, 10.34], [-11.01, 5.42, 10.36], [-11.01, 7.53, 10.36], [-6.07, 2.16, 11.07], [-7.71, 6.47, 12.51], [-11.38, 0.0, 13.21], [-11.38, 4.32, 13.21], [-8.5, 1.11, 13.21], [-8.5, 3.21, 13.21], [-9.29, 6.47, 13.91], [-10.95, 2.16, 15.37], [-8.85, 4.32, 16.07], [-8.85, 0.0, 16.07], [-5.97, 5.42, 16.07], [-5.97, 7.52, 16.07], [-6.76, 2.16, 16.77], [-8.42, 6.47, 18.23], [-6.32, 0.0, 18.93], [-6.32, 4.32, 18.93], [-9.2, 1.11, 18.93], [-9.2, 3.21, 18.93], [-9.99, 6.47, 19.63], [-5.9, 2.14, 21.11], [-9.59, 4.33, 21.78], [-9.58, 8.47, 21.85], [-6.63, 5.36, 21.7], [-6.67, 7.46, 21.75], [-7.54, 1.96, 22.42], [-9.18, 6.25, 24.08], [-7.05, 8.33, 24.6], [-7.12, 4.07, 24.37], [-9.94, 1.17, 24.7], [-10.0, 3.32, 24.66], [-11.39, 7.02, 26.32], [-1.93, 7.2, 39.38], [-11.26, 0.73, 39.14], [-3.01, 0.73, 38.72], [-10.56, 7.21, 36.88], [-2.3, 7.21, 36.23], [-11.35, 0.73, 35.89], [-1.42, 0.73, 33.98], [-10.45, 7.2, 33.5], [-2.2, 7.21, 33.03], [-9.62, 0.72, 31.16], [-1.23, 0.76, 30.76], [-10.32, 7.19, 30.15], [-0.77, 7.18, 28.48], [-9.84, 0.69, 27.59], [-1.78, 0.83, 27.79], [-7.69, 0.73, 39.38], [-5.5, 2.89, 39.14], [-8.77, 2.89, 38.72], [-4.79, 0.73, 36.88], [-8.07, 0.73, 36.23], [-5.58, 2.89, 35.89], [-7.18, 2.89, 33.98], [-4.69, 0.73, 33.5], [-7.96, 0.73, 33.03], [-3.9, 2.9, 31.19], [-7.0, 2.86, 30.68], [-4.44, 0.72, 30.05], [-6.33, 0.72, 28.4], [-4.02, 2.79, 27.41], [-7.48, 2.73, 27.57], [-1.93, 2.89, 39.38], [-11.26, 5.05, 39.14], [-3.01, 5.05, 38.72], [-10.56, 2.89, 36.88], [-2.3, 2.89, 36.23], [-11.35, 5.05, 35.89], [-1.42, 5.05, 33.98], [-10.45, 2.89, 33.5], [-2.2, 2.89, 33.03], [-9.56, 5.04, 31.14], [-1.2, 5.03, 30.8], [-10.28, 2.91, 30.05], [-0.62, 2.96, 28.32], [-9.6, 5.06, 27.28], [-2.02, 5.0, 27.89], [-7.69, 5.05, 39.38], [-5.5, 7.2, 39.14], [-8.77, 7.2, 38.72], [-4.79, 5.05, 36.88], [-8.07, 5.05, 36.23], [-5.58, 7.2, 35.89], [-7.18, 7.21, 33.98], [-4.69, 5.05, 33.5], [-7.96, 5.05, 33.03], [-3.86, 7.19, 31.18], [-7.0, 7.22, 30.74], [-4.34, 5.05, 29.92], [-6.47, 5.0, 28.49], [-3.92, 7.26, 27.29], [-7.53, 7.27, 27.72]], "largest_force_eV_per_A": 0.036}, "notes_on_the_results": {"warnings": ["The joined cell has rearranged, moving an atom of S in SrS₂ by 1.6 Å, and another search could end elsewhere.", "The crystals have begun to react or mix, and the values include that. These atoms have lost at least half of their shortest bonds to their own crystal, and are bonded to the other: 2 S of SrS₂ (from S to La) and 2 S of SrS₂ (from S to Ga)."]}, "run_times": ["structure search with the learned potential PET-MAD and D3 (144 atoms): 242 s on 16 vCPUs (AMD EPYC).", "r²SCAN+rVV10 potentials and edges of a bulk crystal in our DFT code (6 atoms): 5 s on 16 vCPUs (AMD EPYC).", "HSE06 band edges of a bulk crystal in our DFT code (6 atoms): 10 s on 16 vCPUs (AMD EPYC).", "r²SCAN+rVV10 relaxation of a slab in our DFT code, 3 runs (60 to 144 atoms): 107 to 772 s each on 16 vCPUs (Intel Xeon).", "r²SCAN+rVV10 single point of a slab in our DFT code (144 atoms): 215 s on 60 vCPUs (Intel Xeon).", "r²SCAN+rVV10 single point of a slab in our DFT code, 2 runs (60 to 84 atoms): 79 to 155 s each on 16 vCPUs (Intel Xeon)."]}